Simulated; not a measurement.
{"formula": "KEuGeSe4", "space_group": "P2_1/m", "property": "orbital make-up of the electronic states", "method": {"name": "r²SCAN+rVV10, with Löwdin's projections of the states", "program": "our DFT code", "known_error": "In our tests on 61 crystals, our DFT code and VASP agreed within 0.05 eV on a centre and 1 point on a share nine times in ten, but another choice of orbitals often changes a share by 10 to 60% of itself, and typically moves a centre by 0.1 eV, or by 0.3 for an early metal's d and 0.7 for a metal's p."}, "notes": ["Our DFT code projects the states on free atoms' orbitals, made orthogonal by Löwdin's method, and our own script averages over energy, so counts and shares are approximate.", "A shell's centre is the mean energy of the middle 80% of its filled states, over all its element's atoms, and its marks are the means around their 10% and 90% points. Its count includes its share of the bonds, so a formally empty shell has one too.", "Densities of states are of both spins, and are converged to about 5%, except beside narrow peaks and in dips. Those at the Fermi level are averaged over about 0.1 eV, so beside a steep edge they take in its tail.", "The empty d shell of K isn't projected on, though those of Ca, Sr and Ba are. So the other atoms' figures take in part of that weight, and can read up to about a fifth higher than they would beside one of those three.", "The rest of the states lies in shells that aren't named, such as most elements' outer s, or in no orbital, as between the atoms. Most metals' empty p shells aren't projected on, so their neighbours' counts and shares take in part of that weight.", "The d shell of Eu is wide enough to take in part of the neighbours' states, so its weight in the filled states and at the Fermi level can be too high.", "These states are calculated without spin–orbit coupling, which would split Eu 4f and Se 4p.", "The remaining notes are on the crystal's structure and ground state.", "r²SCAN can make the volume of a compound of divalent Eu 5% too small."], "caution": "The crystal's structure or ground state is in some doubt; see the notes after the results.", "structure": {"cell": {"a": 7.125, "b": 6.376, "c": 9.065, "beta": 107.09}, "sites": [["K", "2e", 0.238, 0.25, 0.4401], ["Eu", "2e", 0.2556, 0.25, 0.9423], ["Ge", "2e", 0.7343, 0.25, 0.8153], ["Se", "2e", 0.9085, 0.25, 0.078], ["Se", "2e", 0.9213, 0.25, 0.646], ["Se", "4f", 0.49, 0.5152, 0.7683]], "relaxed_in": "r²SCAN+rVV10", "starting_structure": "a guess, made by putting other elements into another crystal's structure, and relaxing or resizing it with learned potentials"}, "values": {"filled_shells": {"K 3p": {"electrons_per_atom": 6.0, "centre_eV": -13.8, "lower_mark_eV": -14.0, "upper_mark_eV": -13.6}, "Eu 5d": {"electrons_per_atom": 1.5, "centre_eV": null, "lower_mark_eV": null, "upper_mark_eV": -1.3}, "Eu 4f": {"electrons_per_atom": 6.6, "centre_eV": -0.48, "lower_mark_eV": -0.9, "upper_mark_eV": -0.2}, "Ge 4s": {"electrons_per_atom": 1.2, "centre_eV": -9.91, "lower_mark_eV": -14.3, "upper_mark_eV": -7.3}, "Ge 4p": {"electrons_per_atom": 2.3, "centre_eV": null, "lower_mark_eV": null, "upper_mark_eV": -3.0}, "Se 4p": {"electrons_per_atom": 4.6, "centre_eV": -2.41, "lower_mark_eV": -4.9, "upper_mark_eV": -1.1}}, "states_at_the_fermi_level_per_eV_per_atom": 0.58, "mean_states_per_eV_per_atom_in_ranges_from_the_fermi_level": {"−1.5 to 0 eV": 1.12, "−0.3 to 0 eV": 0.61, "0 to 0.3 eV": 0.3, "0 to 1.5 eV": 0.1}, "shares_at_the_fermi_level_percent": {"Eu 4f": 76, "Se 4p": 20, "Eu 5d": 1, "the rest": 1}, "states_at_the_fermi_level_per_eV_per_atom_of_its_element": {"Eu 5d": 0.052, "Eu 4f": 3.09, "Ge 4s": 0.007, "Ge 4p": 0.018, "Se 4p": 0.21}}, "ground_state": {"method": "r²SCAN+rVV10", "program": "our DFT code", "energy_above_hull_meV_per_atom": 13, "magnetic_order": "antiferromagnetic", "kind_of_order_is_decided_in_this_method": false}, "notes_on_the_results": {"notes": ["Part of Eu 5d lies far down, among the s bands, which pull its lower mark down to −13.1 eV, and can pull its centre too, which comes out at −4.31 eV, so neither is given as a value.", "Part of Ge 4p lies far down, among the s bands, which pull its lower mark down to −12.8 eV, and can pull its centre too, which comes out at −5.95 eV, so neither is given as a value.", "Energies are from the Fermi level, and states are counted down to −12 eV, or −17 for K 3p, Eu 5d, Ge 4s, Ge 4p and Se 4p. A shell may have gaps between its marks, so its centre is a mean and needn't be a level. Weight in a distant band can pull a mark far out, and the centre too.", "Within 1.5 eV of the Fermi level the density of states, per eV and atom and averaged over about 0.1 eV, is highest (2.13) at −0.35 eV. It stays above half of that from −0.72 to −0.23 eV. Unaveraged, it is under 0.002, as in a gap or a very light band, from about +0.68 to +1.53 eV.", "The remaining notes are on the crystal's structure and ground state.", "The crystal's relaxation began in space group P2_1 with 14 atoms in the primitive cell, and ended within 0.03 Å of the higher symmetry of space group P2_1/m.", "The magnetic order is undecided, since the lowest states are too close to rank with confidence.", "r²SCAN puts europium's filled 4f states too high, which often closes a gap. In that functional the crystal's electrons nearly fill whole bands, so the real one may well be a semiconductor.", "r²SCAN+rVV10 can choose the wrong magnetic order in a metal."]}, "run_times": {"this_property": ["Our DFT code, r²SCAN+rVV10 single point with density of states (28 atoms, 60 k-points, 480-point k-mesh for the density of states, spin-polarised): 15 min on 16 vCPUs (Intel Xeon)."]}}